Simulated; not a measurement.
{"material": "Ia-3 Y₂O₃(110) on F-43m CuCl(110)", "family": "junctions of semiconductors and insulators", "design": {"substrate": "CuCl", "film": "Y2O3", "fit": 1}, "method": "One abrupt interface between two stoichiometric slabs in vacuum, at 0 K, with the film strained to the substrate. Indices are on the axes of each space group's standard setting. Each crystal was relaxed beforehand in r²SCAN+rVV10 in VASP. The learned potential PET-MAD ranked its faces and endings, and with D3 chose the arrangement, and but for magnetic metals and some other magnets set the film's thinning and inner displacements and each slab's far face, which DFT holds as they are. r²SCAN+rVV10 in our DFT code (PAW, 480 eV, dipole correction) relaxed up to 6 Å on each side of the interface, and the same atoms of each slab alone, for up to three pairs of endings. The values are those of the pair with the highest work of separation less the cost of its two cuts, which is the potential's less what the bare slabs gain in DFT. Band edges are those of the unstrained bulk crystals in HSE06, plus any spin–orbit shift from r²SCAN in VASP, lined up by the atoms' potentials in each slab's middle, and followed to the interface along any field there.", "check_against_measurements": {"summary": "The valence offsets were compared with published measurements on 103 pairs, whatever face was measured, and the conduction offsets on 40, many of them derived from measured gaps. They were 0.91 and 0.93 eV off (root mean square). Half of the valence offsets were within 0.38 eV, but 19 missed by over 1 eV, and the worst by 3.9 eV. Sorted afterwards, those with a face that is said to be made neutral by a partly filled plane, or with a warning of a field, did no better than predicting no change, and those with a gap of over 6 eV were about 1.2 eV off. The work and the dipole are unchecked. About a fifth of the library was added after this comparison: most of its magnets, ordered alloys and semimetals, every crystal of over 24 atoms, and those with Pr, Nd or a noble gas.", "properties": {"valence offset": {"bar": "missed, with a mean error in a change of 0.92 eV, against a bar of 0.35 and 1.76 for predicting no change", "least_change_taken_as_resolved": "0.95 eV"}, "conduction offset": {"bar": "missed, with a mean error in a change of 0.70 eV, against a bar of 0.35 and 1.42 for predicting no change", "least_change_taken_as_resolved": "0.95 eV"}}}, "known_limit": "Our DFT code often warns that a k-mesh, which is shifted off Γ, lacks the crystal's symmetry. For 107 bulk crystals with that warning, the HSE06 gaps were within 0.1 eV of VASP's. Its effect on the slabs is untested.", "warnings": ["Only those faces of Y₂O₃ that have small cells were tried, so it may have one of lower energy.", "Nothing tests how far the two crystals would react in time, or whether this interface could be grown. Other faces, endings or oxygen contents can give very different values."], "substrate": {"formula": "CuCl", "space_group": "F-43m", "lattice_lengths_A": [5.329, 5.329, 5.329], "face": "(110)", "cells_in_the_ending": 1, "outer_planes_before_relaxing": "CuCl, CuCl at 1.9 Å", "on_the_relaxed_bare_face": "each element's outermost atom lies at a depth of 0.0 Å for Cl and 1.1 Å for Cu", "hse06_gap_eV": 2.36, "r2scan_rvv10_gap_without_spin_orbit_coupling_eV": 0.94, "spin_orbit_coupling_included": true, "bare_ionisation_energy_eV": 5.86, "bare_electron_affinity_eV": 3.5}, "film": {"formula": "Y2O3", "space_group": "Ia-3", "lattice_lengths_A": [10.585, 10.585, 10.585], "face": "(110)", "cells_in_the_ending": 1, "outer_planes_before_relaxing": "Y₃O₃, YO₃ at 0.4 Å, YO₃ at 1.9 Å, Y₃O₂ at 2.2 Å", "on_the_relaxed_bare_face": "each element's outermost atom lies at a depth of 0.0 Å for O and 0.1 Å for Y", "note": "The lattice lengths are the unstrained crystal's, and the bare levels the strained film's.", "hse06_gap_eV": 5.68, "r2scan_rvv10_gap_without_spin_orbit_coupling_eV": 4.61, "spin_orbit_coupling_included": true, "bare_ionisation_energy_eV": 5.95, "bare_electron_affinity_eV": 0.27}, "fit": "1 cell of Y₂O₃(110) on 4 of CuCl(110), with [1-1-1] along [1-1-1], in 80.3 Å² and 196 atoms; the film is strained by +0.7% and +0.7% in the plane and −0.5% along its normal", "values": {"valence_offset_eV": -2.42, "conduction_offset_eV": 0.89, "work_of_separation_J_per_m2": 1.14, "shortest_distance_across_A": 1.85, "interface_dipole_eV": -2.34, "alignment": "straddling (type I), with the lower conduction edge in CuCl and the higher valence edge in CuCl"}, "standard_errors": {}, "definitions": {"valence_offset_eV": "The film's valence edge less the substrate's.", "conduction_offset_eV": "The film's conduction edge less the substrate's.", "work_of_separation_J_per_m2": "The energy to part the interface into two relaxed slabs, with the film still strained.", "shortest_distance_across_A": "The shortest distance between an atom of the substrate and one of the film.", "interface_dipole_eV": "How far joining raises the film's levels against the substrate's, from where a common vacuum level puts them."}, "search": ["the learned potential PET-MAD, with D3's dispersion, relaxed 32 placings of 2 pairs of endings, and has a work of separation of 1.17 J/m² for this one", "CuCl ends, before relaxing and in one cell of its face, in CuCl, CuCl at 1.9 Å", "Y₂O₃ ends, before relaxing and in one cell of its face, in Y₃O₃, YO₃ at 0.4 Å, YO₃ at 1.9 Å, Y₃O₂ at 2.2 Å"], "other_endings": ["in the same DFT with Y₂O₃ ending in YO₃, Y₃O₂ at 0.4 Å, O at 0.6 Å, Y₃O₃ at 2.1 Å, which ranks 0.05 J/m² behind: valence offset −2.58 eV, conduction offset +0.73 eV, dipole −2.33 eV and work of separation 1.09 J/m², with a bare ionisation energy of 6.11 eV for Y₂O₃ and O–Cu nearest across (its joined cell's furthest atom, of Cu, moved 1.26 Å; less sure, for a rearranged joined cell)"], "bonding": "shortest distance across 1.85 Å (O–Cu, the film's atom first); contacts within 1.17 times their covalent radii and 0.7 Å of both atoms' shortest: O–Cu 7.5 per nm² at 1.85–2.24 Å, Y–Cl 5.0 per nm² at 2.64–2.98 Å", "structure": {"cell_A": [[7.537, 5.329, 0.0], [-7.537, 5.329, 0.0], [0.0, 0.0, 53.76]], "symbols": "Cu Cl Cu Cl Cu Cl Cu Cl Cu Cl Cu Cl Cu Cl Cu Cl Cu Cl Cu Cl Cu Cl Cu Cl Cu Cl Cu Cl Cu Cl Cu Cl Cu Cl Cu Cl Cu Cl Cu Cl Cu Cl Cu Cl Cu Cl Cu Cl Cu Cl Cu Cl Cu Cl Cu Cl Cu Cl Cu Cl Cu Cl Cu Cl Cu Cl Cu Cl Cu Cl Cu Cl Cu Cl Cu Cl Cu Cl Cu Cl Cu Cl Cu Cl Cu Cl Cu Cl Cu Cl Cu Cl Cu Cl Cu Cl O Y O O Y Y O O Y O Y O O O Y Y O O O Y O Y O O Y Y O O Y O Y O O O Y Y O O O Y O Y O O Y Y O O Y O Y O O O Y Y O O O Y O Y O O Y Y O O Y O Y O O O Y Y O O O Y O Y O O Y Y O O Y O Y O O O Y Y O O O Y", "substrate_atoms": 96, "positions_from_the_learned_potential_A": [[-1.87, 8.2, 8.02], [3.78, 3.62, 6.95], [-3.75, 4.48, 8.99], [-1.88, 6.17, 9.09], [-1.89, 7.87, 10.56], [3.77, 3.78, 11.12], [-3.77, 5.33, 12.81], [-1.88, 6.66, 12.81], [-1.88, 7.99, 14.7], [3.77, 4.0, 14.7], [-3.77, 5.33, 16.58], [-1.88, 6.66, 16.58], [-1.88, 7.99, 18.46], [3.77, 4.0, 18.46], [-3.77, 5.33, 20.35], [-1.88, 6.66, 20.35], [-1.88, 7.99, 22.23], [3.77, 4.0, 22.23], [-3.68, 5.75, 24.02], [-1.6, 6.5, 23.96], [-2.16, 7.96, 25.55], [3.65, 3.94, 26.06], [-3.72, 4.53, 27.81], [-2.09, 6.51, 27.52], [1.9, 2.87, 8.02], [0.01, 3.62, 6.95], [0.02, 9.81, 8.99], [-5.65, 6.17, 9.09], [1.88, 2.54, 10.56], [-0.0, 3.78, 11.12], [0.0, 0.0, 12.81], [1.88, 1.33, 12.81], [1.88, 2.66, 14.7], [0.0, 4.0, 14.7], [0.0, 0.0, 16.58], [1.88, 1.33, 16.58], [1.88, 2.66, 18.46], [0.0, 4.0, 18.46], [0.0, 0.0, 20.35], [1.88, 1.33, 20.35], [1.88, 2.66, 22.23], [0.0, 4.0, 22.23], [-0.33, 10.22, 24.3], [-5.77, 6.53, 24.03], [1.7, 2.89, 25.54], [-0.18, 3.96, 26.17], [0.22, 0.18, 28.59], [1.82, 1.35, 27.68], [1.9, 8.2, 8.02], [0.01, 8.95, 6.95], [0.02, 4.48, 8.99], [1.89, 6.17, 9.09], [1.88, 7.87, 10.56], [-0.0, 9.11, 11.12], [0.0, 5.33, 12.81], [1.88, 6.66, 12.81], [1.88, 7.99, 14.7], [0.0, 9.33, 14.7], [0.0, 5.33, 16.58], [1.88, 6.66, 16.58], [1.88, 7.99, 18.46], [0.0, 9.33, 18.46], [0.0, 5.33, 20.35], [1.88, 6.66, 20.35], [1.88, 7.99, 22.23], [0.0, 9.33, 22.23], [0.52, 4.91, 24.3], [2.08, 6.48, 23.93], [1.55, 8.15, 25.26], [-0.1, 9.22, 26.27], [0.36, 5.23, 28.48], [1.87, 6.55, 27.42], [-1.87, 2.87, 8.02], [-3.76, 3.62, 6.95], [3.78, 4.48, 8.99], [5.66, 6.17, 9.09], [-1.89, 2.54, 10.56], [-3.77, 3.78, 11.12], [3.77, 5.33, 12.81], [-1.88, 1.33, 12.81], [-1.88, 2.66, 14.7], [-3.77, 4.0, 14.7], [3.77, 5.33, 16.58], [5.65, 6.66, 16.58], [-1.88, 2.66, 18.46], [-3.77, 4.0, 18.46], [3.77, 5.33, 20.35], [5.65, 6.66, 20.35], [-1.88, 2.66, 22.23], [-3.77, 4.0, 22.23], [4.63, 4.76, 24.21], [-1.8, 1.4, 24.17], [-2.14, 2.75, 26.33], [-3.93, 4.0, 25.71], [3.22, 5.31, 28.71], [5.6, 6.41, 27.82], [-2.13, 3.99, 46.81], [-7.31, 5.32, 46.62], [1.85, 9.19, 46.74], [1.62, 4.6, 46.59], [-3.87, 5.26, 46.44], [3.65, 5.28, 46.42], [5.69, 6.15, 46.54], [-2.21, 6.74, 46.24], [-0.46, 5.27, 46.27], [1.8, 1.33, 46.21], [-2.21, 2.59, 45.11], [3.88, 3.82, 44.89], [-0.2, 9.58, 44.82], [3.36, 6.67, 44.83], [1.75, 8.29, 44.72], [1.74, 3.02, 44.81], [0.18, 6.7, 44.59], [-3.81, 4.21, 44.53], [-0.38, 3.81, 44.58], [-1.77, 7.94, 44.48], [1.67, 1.4, 43.17], [3.9, 5.31, 43.05], [-1.84, 1.48, 43.1], [-2.17, 6.36, 42.91], [-0.13, 5.31, 42.84], [7.41, 5.33, 42.82], [1.91, 4.28, 42.78], [1.59, 9.16, 42.6], [-4.15, 5.32, 42.61], [-1.94, 9.27, 42.52], [1.51, 2.66, 41.22], [0.11, 6.83, 41.15], [3.56, 6.38, 41.14], [-0.45, 3.94, 41.06], [-2.01, 2.32, 40.99], [-2.01, 7.64, 40.98], [-3.58, 3.94, 40.91], [-0.04, 1.06, 40.83], [-4.13, 6.83, 40.82], [2.0, 7.99, 40.75], [5.44, 3.94, 39.44], [0.12, 5.33, 39.36], [1.92, 3.84, 39.36], [-5.94, 4.28, 39.21], [3.64, 5.33, 39.12], [-3.9, 5.32, 39.12], [-1.86, 6.37, 39.04], [5.36, 6.81, 38.89], [7.16, 5.32, 38.88], [1.84, 6.71, 38.8], [-2.26, 7.99, 37.5], [-3.66, 3.82, 37.42], [-0.22, 4.27, 37.42], [-4.22, 6.71, 37.34], [1.75, 3.0, 37.26], [1.75, 8.34, 37.26], [0.19, 1.39, 37.18], [3.72, 4.27, 37.1], [-0.37, 9.15, 37.1], [-1.77, 2.66, 37.02], [1.67, 6.71, 35.71], [-3.65, 5.32, 35.64], [-1.85, 6.81, 35.64], [5.37, 6.37, 35.48], [7.41, 5.33, 35.4], [-0.13, 5.33, 35.4], [-5.63, 4.28, 35.32], [1.59, 3.84, 35.16], [3.39, 5.33, 35.16], [-1.93, 3.94, 35.08], [1.51, 7.99, 33.76], [0.12, 1.5, 33.69], [-3.98, 6.38, 33.68], [-0.45, 9.27, 33.59], [-2.01, 7.66, 33.56], [-2.01, 2.32, 33.54], [3.97, 3.94, 33.47], [-0.06, 6.38, 33.38], [3.41, 6.83, 33.38], [2.01, 2.66, 33.33], [-2.12, 3.94, 31.95], [-7.42, 5.35, 31.9], [1.91, 9.19, 31.89], [1.63, 4.25, 31.75], [-3.9, 5.33, 31.64], [3.68, 5.35, 31.67], [5.71, 6.38, 31.58], [-2.24, 6.88, 31.42], [-0.36, 5.33, 31.44], [1.84, 1.4, 31.33], [-2.27, 2.69, 30.05], [3.84, 3.86, 29.85], [-0.23, 9.59, 29.92], [3.32, 6.89, 30.21], [1.77, 8.33, 29.82], [1.76, 3.0, 29.88], [0.13, 6.85, 29.99], [-3.84, 4.29, 29.65], [-0.29, 3.79, 29.65], [-1.74, 8.04, 29.66]], "relaxed_positions_A": [[-1.87, 8.2, 8.02], [3.78, 3.62, 6.95], [-3.75, 4.48, 8.99], [-1.88, 6.17, 9.09], [-1.89, 7.87, 10.56], [3.77, 3.78, 11.12], [-3.77, 5.33, 12.81], [-1.88, 6.66, 12.81], [-1.88, 7.99, 14.7], [3.77, 4.0, 14.7], [-3.77, 5.33, 16.58], [-1.88, 6.66, 16.58], [-1.88, 7.99, 18.46], [3.77, 4.0, 18.46], [-3.77, 5.33, 20.35], [-1.88, 6.66, 20.35], [-1.88, 7.99, 22.23], [3.77, 4.0, 22.23], [-3.7, 5.72, 23.89], [-1.62, 6.51, 23.99], [-2.07, 8.04, 25.57], [3.64, 3.91, 26.06], [-3.71, 4.51, 27.8], [-2.09, 6.5, 27.54], [1.9, 2.87, 8.02], [0.01, 3.62, 6.95], [0.02, 9.81, 8.99], [-5.65, 6.17, 9.09], [1.88, 2.54, 10.56], [-0.0, 3.78, 11.12], [0.0, 0.0, 12.81], [1.88, 1.33, 12.81], [1.88, 2.66, 14.7], [0.0, 4.0, 14.7], [0.0, 0.0, 16.58], [1.88, 1.33, 16.58], [1.88, 2.66, 18.46], [0.0, 4.0, 18.46], [0.0, 0.0, 20.35], [1.88, 1.33, 20.35], [1.88, 2.66, 22.23], [0.0, 4.0, 22.23], [-0.32, 10.25, 24.31], [-5.79, 6.53, 24.04], [1.65, 2.91, 25.53], [-0.22, 3.96, 26.2], [0.23, 0.15, 28.53], [1.84, 1.35, 27.68], [1.9, 8.2, 8.02], [0.01, 8.95, 6.95], [0.02, 4.48, 8.99], [1.89, 6.17, 9.09], [1.88, 7.87, 10.56], [-0.0, 9.11, 11.12], [0.0, 5.33, 12.81], [1.88, 6.66, 12.81], [1.88, 7.99, 14.7], [0.0, 9.33, 14.7], [0.0, 5.33, 16.58], [1.88, 6.66, 16.58], [1.88, 7.99, 18.46], [0.0, 9.33, 18.46], [0.0, 5.33, 20.35], [1.88, 6.66, 20.35], [1.88, 7.99, 22.23], [0.0, 9.33, 22.23], [0.44, 4.94, 24.31], [2.07, 6.46, 23.93], [1.55, 8.13, 25.27], [-0.07, 9.23, 26.3], [0.46, 5.24, 28.51], [1.89, 6.58, 27.4], [-1.87, 2.87, 8.02], [-3.76, 3.62, 6.95], [3.78, 4.48, 8.99], [5.66, 6.17, 9.09], [-1.89, 2.54, 10.56], [-3.77, 3.78, 11.12], [3.77, 5.33, 12.81], [-1.88, 1.33, 12.81], [-1.88, 2.66, 14.7], [-3.77, 4.0, 14.7], [3.77, 5.33, 16.58], [5.65, 6.66, 16.58], [-1.88, 2.66, 18.46], [-3.77, 4.0, 18.46], [3.77, 5.33, 20.35], [5.65, 6.66, 20.35], [-1.88, 2.66, 22.23], [-3.77, 4.0, 22.23], [4.59, 4.8, 24.23], [-1.8, 1.41, 24.19], [-2.2, 2.71, 26.32], [-3.94, 4.02, 25.7], [3.19, 5.32, 28.7], [5.59, 6.39, 27.83], [-2.11, 4.0, 46.79], [-7.29, 5.33, 46.6], [1.87, 9.2, 46.73], [1.63, 4.61, 46.57], [-3.85, 5.27, 46.42], [3.66, 5.29, 46.4], [5.71, 6.16, 46.52], [-2.2, 6.75, 46.22], [-0.44, 5.28, 46.25], [1.81, 1.34, 46.19], [-2.2, 2.6, 45.09], [3.89, 3.83, 44.87], [-0.18, 9.59, 44.8], [3.37, 6.69, 44.81], [1.77, 8.3, 44.71], [1.75, 3.03, 44.79], [0.19, 6.72, 44.57], [-3.8, 4.22, 44.51], [-0.36, 3.83, 44.56], [-1.75, 7.95, 44.47], [1.68, 1.41, 43.16], [3.92, 5.32, 43.03], [-1.83, 1.49, 43.08], [-2.16, 6.37, 42.89], [-0.11, 5.32, 42.82], [7.43, 5.34, 42.81], [1.93, 4.29, 42.76], [1.61, 9.17, 42.58], [-4.13, 5.34, 42.59], [-1.93, 9.28, 42.5], [1.53, 2.68, 41.21], [0.12, 6.84, 41.13], [3.57, 6.39, 41.12], [-0.43, 3.95, 41.04], [-2.0, 2.33, 40.97], [-1.99, 7.65, 40.96], [-3.56, 3.95, 40.89], [-0.03, 1.07, 40.81], [-4.12, 6.84, 40.8], [2.02, 8.0, 40.73], [5.46, 3.95, 39.42], [0.13, 5.34, 39.34], [1.94, 3.85, 39.34], [-5.92, 4.29, 39.19], [3.66, 5.34, 39.1], [-3.88, 5.33, 39.1], [-1.84, 6.38, 39.02], [5.37, 6.82, 38.87], [7.18, 5.34, 38.86], [1.85, 6.72, 38.79], [-2.24, 8.0, 37.48], [-3.65, 3.83, 37.4], [-0.2, 4.28, 37.4], [-4.21, 6.72, 37.32], [1.77, 3.02, 37.24], [1.77, 8.35, 37.24], [0.2, 1.4, 37.16], [3.74, 4.28, 37.08], [-0.35, 9.16, 37.08], [-1.76, 2.67, 37.0], [1.68, 6.72, 35.7], [-3.64, 5.33, 35.62], [-1.83, 6.82, 35.62], [5.38, 6.38, 35.46], [7.42, 5.34, 35.38], [-0.11, 5.34, 35.38], [-5.61, 4.29, 35.3], [1.6, 3.85, 35.14], [3.41, 5.34, 35.14], [-1.91, 3.95, 35.06], [1.52, 8.0, 33.74], [0.14, 1.51, 33.68], [-3.96, 6.39, 33.67], [-0.44, 9.29, 33.58], [-2.0, 7.66, 33.53], [-2.0, 2.33, 33.51], [3.98, 3.95, 33.47], [-0.05, 6.39, 33.37], [3.43, 6.84, 33.38], [2.03, 2.67, 33.3], [-2.1, 3.95, 31.94], [-7.4, 5.36, 31.89], [1.92, 9.21, 31.88], [1.64, 4.27, 31.75], [-3.89, 5.34, 31.63], [3.69, 5.36, 31.66], [5.73, 6.4, 31.58], [-2.23, 6.89, 31.4], [-0.34, 5.34, 31.42], [1.86, 1.41, 31.32], [-2.25, 2.71, 30.04], [3.85, 3.88, 29.84], [-0.21, 9.61, 29.91], [3.34, 6.92, 30.21], [1.79, 8.34, 29.8], [1.78, 3.01, 29.86], [0.15, 6.88, 29.99], [-3.81, 4.31, 29.64], [-0.27, 3.8, 29.65], [-1.72, 8.06, 29.64]], "largest_force_eV_per_A": 0.051}, "run_times": ["structure search with the learned potential PET-MAD and D3 (196 atoms): 741 s on 16 vCPUs (AMD EPYC).", "r²SCAN+rVV10 potentials and edges of a bulk crystal in our DFT code, 2 runs (2 to 40 atoms): 4 to 9 s each on 16 vCPUs (AMD EPYC).", "HSE06 band edges of a bulk crystal in our DFT code (2 atoms): 5 s on 16 vCPUs (AMD EPYC).", "HSE06 band edges of a bulk crystal in our DFT code (40 atoms): 12 s on 60 vCPUs (AMD EPYC).", "r²SCAN+rVV10 relaxation of a slab in our DFT code, 5 runs (96 to 196 atoms): 47 to 1,325 s each on 16 vCPUs (AMD EPYC, Intel Xeon).", "r²SCAN+rVV10 single point of a slab in our DFT code, 2 runs (196 atoms): 455 to 1,231 s each on 60 vCPUs (Intel Xeon).", "r²SCAN+rVV10 single point of a slab in our DFT code, 3 runs (96 to 100 atoms): 108 to 238 s each on 16 vCPUs (AMD EPYC, Intel Xeon)."]}